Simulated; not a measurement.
{"formula": "SrIr2As2", "space_group": "P3_221", "property": "effective masses", "method": {"name": "r²SCAN without spin–orbit coupling or phonons, as the bare bands' conductivity masses, averaged over each edge's carriers at 300 K", "program": "The DFT code and BoltzTraP2 26.3.1", "known_error": "In our tests against HSE06 with spin–orbit coupling, r²SCAN's mean masses were 8% off for the electrons of 12 semiconductors and 13% off for the holes of nine, which were mostly too light."}, "notes": ["A carrier's mass is the harmonic mean over directions.", "The distance to the next band is the least at one k-point, among the states within 0.1 eV of the edge.", "Spin–orbit coupling on its heavy atoms can change the masses markedly.", "Coordinates of k are in the reciprocal axes of the conventional cell.", "The remaining notes are on the crystal's structure and ground state.", "The ground state's two gaps alone don't show whether spin–orbit coupling has inverted the bands."], "caution": "The crystal's structure or ground state is in some doubt; see the notes after the results.", "values": {"electron_mass_mₑ": 0.49, "electron_masses_by_direction_mₑ": {"in the ab plane": 0.75, "along c": 0.29}, "electron_density_of_states_mass_mₑ": 2.0, "effective_density_of_conduction_states_at_300_K_per_cm3": 7.3e+19, "conduction_bottom_at": "near k = (0, 0.27, 0.23)", "distance_to_the_next_conduction_band_eV": 0.16, "hole_mass_mₑ": 0.58, "hole_masses_by_direction_mₑ": {"in the ab plane": 0.75, "along c": 0.4}, "hole_density_of_states_mass_mₑ": 1.9, "effective_density_of_valence_states_at_300_K_per_cm3": 6.7e+19, "valence_top_at": "near k = (0.24, 0, 0.11)", "distance_to_the_next_valence_band_eV": 0.29}, "structure": {"cell": {"a": 6.99, "c": 7.342}, "sites": [["Sr", "3a", 0.3977, 0, "2/3"], ["Ir", "3a", 0.8734, 0, "2/3"], ["Ir", "3b", 0.4853, 0, "1/6"], ["As", "6c", 0.119, 0.7784, 0.0439]], "relaxed_in": "r²SCAN", "starting_structure": "a guess, made by putting other elements into another crystal's structure, and relaxing or resizing it with learned potentials"}, "ground_state": {"method": "r²SCAN", "program": "dft", "energy_above_hull_meV_per_atom": 0, "magnetic_order": "none"}, "notes_on_the_results": {"notes": ["The remaining notes are on the crystal's structure and ground state.", "In r²SCAN, a gap as narrow as this crystal's is often half the real one, or less."]}, "run_times": {"this_property": ["r²SCAN single point with band energies, 2 runs (15 atoms, 5×5×5 k-mesh): 41 s (bands at 1 k-point) and 86 s (bands at 27 k-points) on 4 vCPUs (Intel Xeon).", "r²SCAN single point with band energies, 5 runs (15 atoms, 5×5×5 k-mesh): from 57 s (bands at 171 k-points) to 2.0 min (bands at 320 k-points) on 16 vCPUs (Intel Xeon), summing to 6.9 min.", "BoltzTraP2, band interpolation and Boltzmann transport (15 atoms, 7 bands, 672 irreducible k-points): 27 s on 4 vCPUs (AMD EPYC).", "Together these used 2.0 vCPU-hours."]}}